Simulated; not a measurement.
{"formula": "La6OsCl11", "space_group": "C2/m", "property": "a calculation that gave no result", "of": {"calculation": "a fit to the energies of spin orders", "settings": {"transition": "Curie"}}, "method": {"name": "a fit to the energies of spin orders, for the crystal as relaxed in r²SCAN+rVV10", "program": "The DFT code for the ground state"}, "notes": ["The remaining notes are on the crystal's structure and ground state.", "The ground state's two gaps alone don't show whether spin–orbit coupling has inverted the bands.", "r²SCAN+rVV10 can choose the wrong magnetic order, or give one to a crystal that really has none."], "caution": "The crystal's structure or ground state is in some doubt; see the notes after the results.", "structure": {"cell": {"a": 10.425, "b": 12.886, "c": 7.456, "beta": 94.88}, "sites": [["La", "4i", 0.196, 0, 0.238], ["La", "8j", 0.1387, 0.1539, 0.7708], ["Os", "2a", 0, 0, 0], ["Cl", "2c", 0, 0, 0.5], ["Cl", "4i", 0.312, 0, 0.6332], ["Cl", "8j", 0.1243, 0.218, 0.3617], ["Cl", "8j", 0.1495, 0.3552, 0.945]], "relaxed_in": "r²SCAN+rVV10", "starting_structure": "a guess, made by putting other elements into another crystal's structure, and relaxing or resizing it with learned potentials"}, "ground_state": {"method": "r²SCAN+rVV10", "program": "dft", "energy_above_hull_meV_per_atom": 0, "magnetic_order": "ferromagnetic", "kind_of_order_is_decided_in_this_method": false}, "notes_on_the_results": {"notes": ["The calculation in r²SCAN+rVV10 gave no ordering temperature. The couplings were to be fitted to the energies of collinear orders. 13 runs were made, in cells of up to 36 atoms, of which 11 are left out, for moments that changed their sizes or directions. The k-meshes have 24 to 36 points. That leaves too few to fix the couplings, so there are no values. Spins that turn over or change size with their order don't follow a Heisenberg model.", "The remaining notes are on the crystal's structure and ground state.", "The magnetic order is undecided, since a rougher run with opposed spins, which are slight within the atomic spheres, ended near or below parallel spins and wasn't followed up.", "In r²SCAN+rVV10, a gap as narrow as this crystal's is often half the real one, or less."]}, "run_times": {"this_calculation": ["r²SCAN+rVV10 single point, 13 runs (spin-polarised): from 10 s (18 atoms, 36 k-points) to 52 s (36 atoms, 24 k-points) on 16 vCPUs, summing to 5.2 min."]}}